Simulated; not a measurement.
{"property": "cleavage with guests", "host": "RuAl", "host_structure": "B2", "plane": "(1 1 0)", "guest": "Ge on Al sites", "coverage": "1.99 per nm², which is 1 in 4 of the plane's own cells", "series": ["The cleavage of B2 RuAl on (1 1 0), with guests on Al sites, 1 in 4 cells", "The cleavage of B2 RuAl on (1 1 0), with Ge on Al sites"], "definition": "The guests lie in an ordered sheet at the cut. The work of separation is the energy to part the crystal at a cut, per unit area, and so is the sum of the two new faces' energies. The rigid one moves the two sides apart with no atom relaxed, and the traction is its slope with the opening. The relaxed work's change for each guest is the guest's energy on the new face less that in the crystal, which is the segregation energy in Rice and Wang's theory of embrittlement. A negative one weakens the crystal. The number of guests is fixed, as in a fast fracture, and every cell is neutral. The relaxed work takes them from their lowest form in the crystal to their lowest on a face, and the rigid one parts the crystal as it has relaxed around them. The rigid values are those of one cut. The cut one layer further along, or one that leaves the guests on the other half, can be weaker. Other defects of the same atoms in the crystal, such as an interstitial guest beside a vacancy, weren't searched, and may be lower. The z axis is the plane's normal, so a slab's upper face is (1 1 0).", "method": "r²SCAN in VASP 6.6.1 (a patched build), on 56 sites that are 14.8 Å thick, in a cell of 7.30 × 7.30 Å at 71°, with about 12.5 Å of vacuum once they're apart. The learned potential PET-MAD ranked the plane's cuts, of which r²SCAN's lowest was taken, and searched the clean faces for a reconstruction in this cell. It then relaxed the guest from the faces' outermost Al sites, and from each sort of Al site in the crystal, in 22 relaxations. r²SCAN relaxed the lowest forms, and every value and structure here is DFT's. In the crystal the plane's lattice and the cell's lean were held, and its height relaxed on the coarser mesh, so the traction at no opening isn't quite zero. The guest was given no moment of its own in its relaxations. In the guest's relaxations, the host's own atoms were given moments only on a face whose clean form has some. Proposed forms in which a layer peels off were left out, since in a metastable crystal they begin another phase. So were clean faces on which the search's heat or hard shakes had put an atom on another element's site, or sunk one metal below another, which takes diffusion. The slab's middle, with 8 of its atoms, was held as in the crystal. The rest was relaxed on 12 k-points, and the energy is on 32 k-points, with Methfessel–Paxton smearing of 0.2 eV and, where its faces differ, a dipole correction. A relaxation had that only if the slab has a gap and its two vacuum levels differ by over 1 eV. The closed cell has the same points in the plane, and its cut was opened by lengthening its third vector, with fewer points along that as it opens, which can move the curve's tail by up to 3% of the work. All values are from plane waves to 600 eV and the PAW datasets Ru_sv_GW, Al and Ge_d_GW. Stresses were corrected for the basis's Pulay stress. Moments, parallel on each face, were tried on any d elements among the atoms that lose bonds. A magnetic state is given if it's over 4 meV lower, so where moments are just setting in, a traction can be too high by a few per cent of the peak. PBEsol, RPBE and r²SCAN+rVV10 repeated the key energies, and the traction at r²SCAN's peak, as single points on its structures, strained to their own lattices, but for r²SCAN+rVV10, which is on r²SCAN's. The other functionals had the starting moments of r²SCAN's magnetic states, and tried no others. Bader's charges are from critic2. Neighbours are listed out to 3.15 Å, or to 1.22 times the nearest one's distance if that is more, and gaps are those on the k-mesh. There is no spin–orbit coupling, zero-point motion or temperature.", "known_errors": "Values of this sort haven't been checked against measurements. In a few tests, a finer k-mesh, a thicker slab or single points in a second code, our DFT code, moved a guest's change in the relaxed work by about 0.01 eV, or under 1% of its cell's work. A harder search of 9 random cases moved none by over 0.01 eV. Those forms are included, but a face, or a guest on a site, may have a lower one too. The changes in the rigid work and the traction depend far more on the guest's form, and on how it lies to the cut: with N in AlN, two equally low forms give the first as 0.0 and −1.0 eV. ", "doubts": ["Some of these results are doubtful; see the notes after them."], "change_in_the_relaxed_work_eV_per_guest": {"r2SCAN": -0.57, "PBEsol": -0.51, "RPBE": -0.59, "r2SCAN+rVV10": -0.53}, "agreement_on_that_change": "The methods agree on the sign. They span 0.08 eV, or 15% of their mean size.", "change_in_the_relaxed_work_percent": {"r2SCAN": -3.7, "PBEsol": -3.2, "RPBE": -4.4, "r2SCAN+rVV10": -3.1}, "change_in_the_rigid_work_eV_per_guest": {"r2SCAN": -0.55, "PBEsol": -0.46, "RPBE": -0.55, "r2SCAN+rVV10": -0.5}, "change_in_the_peak_traction_percent": {"r2SCAN": -3.0, "PBEsol": -2.2, "RPBE": -3.2, "r2SCAN+rVV10": -2.6}, "agreement_on_the_traction's_change": "The methods agree on the sign. They span 1 percentage points, or 36% of their mean size.", "relaxed_work_of_separation_J_per_m2": {"with_guests": {"r2SCAN": 4.69, "PBEsol": 4.9, "RPBE": 3.94, "r2SCAN+rVV10": 5.27}, "clean": {"r2SCAN": 4.87, "PBEsol": 5.06, "RPBE": 4.12, "r2SCAN+rVV10": 5.44}}, "peak_traction_GPa": {"with_guests": {"r2SCAN": 34.3, "PBEsol": 34.1, "RPBE": 29.1, "r2SCAN+rVV10": 35.7}, "clean": {"r2SCAN": 35.3, "PBEsol": 34.9, "RPBE": 30.1, "r2SCAN+rVV10": 36.6}}, "cut": {"bonds_broken_in_the_cell": "16 Ru–Al of 2.58 Å, 8 Ru–Ru of 2.98 Å, 8 Al–Al of 2.98 Å", "outermost_atoms": "4 Ru + 4 Al on both faces", "gap_between_its_atomic_planes_ang": 2.11}, "perfect_crystal_r2SCAN": {"space_group": "Pm-3m (221)", "conventional_cell_to_which_the_indices_refer": {"a_ang": 2.981}, "atoms": [{"element": "Ru", "neighbours_ang": "8 Al at 2.582, 6 Ru at 2.981", "bader_charge_e": -2.05}, {"element": "Al", "neighbours_ang": "8 Ru at 2.582, 6 Al at 2.981", "bader_charge_e": 2.05}]}, "guest_in_the_crystal_r2SCAN": {"distance_from_the_cut's_middle_ang": 1.05, "neighbours_ang": "8 Ru at 2.551, 6 Al at 3.026", "bader_charge_e": 0.28, "expansion_along_the_normal_ang": 0.0, "starts_on_the_coarser_mesh": [{"start": "one of the search's", "ended": "as the one given"}], "structure": {"cell_ang": [[5.962, -4.216, 0.0], [5.962, 4.216, 0.0], [0.0, -2.108, 14.76]], "atoms_ang": ["Ru 0.005 2.108 1.056", "Al -1.490 0.029 1.085", "Ru 0.004 4.218 3.167", "Al -1.490 2.108 3.164", "Ru -0.001 6.324 5.270", "Al -1.490 4.215 5.271", "Ru 0.001 8.432 7.382", "Al -1.490 6.324 7.380", "Ru 0.004 10.541 9.485", "Al -1.490 8.431 9.487", "Ru -0.014 12.647 11.622", "Al -1.490 10.510 11.566", "Ru -0.016 14.725 13.706", "Ru 2.995 2.108 1.030", "Al 1.491 0.000 1.051", "Ru 2.977 4.214 3.167", "Al 1.494 2.108 3.158", "Ru 2.980 6.323 5.270", "Al 1.490 4.216 5.275", "Ru 2.982 8.431 7.381", "Al 1.490 6.323 7.377", "Ru 2.977 10.537 9.485", "Al 1.494 8.431 9.493", "Ru 2.976 12.647 11.596", "Al 1.491 10.539 11.601", "Ru 2.997 14.785 13.705", "Al 1.542 12.647 13.706", "Ru 5.948 2.108 1.030", "Al 4.471 -0.029 1.085", "Ru 5.966 4.214 3.167", "Al 4.471 2.108 3.157", "Ru 5.962 6.323 5.270", "Al 4.471 4.216 5.272", "Ru 5.961 8.431 7.381", "Al 4.471 6.323 7.379", "Ru 5.966 10.537 9.485", "Al 4.471 8.431 9.495", "Ru 5.967 12.647 11.596", "Al 4.471 10.568 11.567", "Ru 5.946 14.785 13.705", "Al 4.471 12.647 13.706", "Ru 8.937 2.108 1.056", "Al 7.452 0.000 1.051", "Ru 8.939 4.218 3.167", "Al 7.449 2.108 3.158", "Ru 8.944 6.324 5.270", "Al 7.453 4.216 5.275", "Ru 8.942 8.432 7.382", "Al 7.453 6.323 7.377", "Ru 8.939 10.541 9.485", "Al 7.449 8.431 9.493", "Ru 8.957 12.647 11.622", "Al 7.452 10.539 11.601", "Ru 8.959 14.725 13.706", "Al 7.401 12.647 13.706", "Ge -1.490 12.647 13.706"]}}, "guest_on_a_face_r2SCAN": {"face": "upper", "height_over_the_host's_outermost_atom_ang": 0.02, "neighbours_ang": "4 Ru at 2.538, 2 Ru at 2.584, 2 Al at 3.005, 2 Al at 3.050", "bader_charge_e": 0.12, "moment_muB": -0.01, "work_function_eV": {"upper_face": 4.72, "lower_face": 4.8}, "moment_muB_per_cell": 2.28, "starts_on_the_coarser_mesh": [{"start": "one of the search's", "ended": "as the one given"}], "structure": {"cell_ang": [[5.962, -4.216, 0.0], [5.962, 4.216, 0.0], [0.0, 0.0, 25.1]], "atoms_ang": ["Ru 0.001 2.107 6.252", "Al -1.490 -0.001 6.300", "Ru 0.001 4.215 8.377", "Al -1.490 2.108 8.348", "Ru 0.000 6.323 10.458", "Al -1.490 4.215 10.468", "Ru 0.000 8.431 12.574", "Al -1.490 6.323 12.574", "Ru 0.004 10.542 14.691", "Al -1.490 8.431 14.672", "Ru -0.015 12.647 16.788", "Al -1.490 10.522 16.784", "Ru -0.010 14.708 18.892", "Ru 2.981 2.107 6.252", "Al 1.491 -0.001 6.299", "Ru 2.981 4.215 8.377", "Al 1.491 2.107 8.349", "Ru 2.982 6.323 10.458", "Al 1.491 4.215 10.469", "Ru 2.981 8.431 12.574", "Al 1.491 6.323 12.574", "Ru 2.978 10.536 14.691", "Al 1.494 8.431 14.680", "Ru 2.982 12.647 16.761", "Al 1.491 10.539 16.807", "Ru 2.992 14.801 18.892", "Al 1.559 12.647 18.846", "Ru 5.963 2.107 6.252", "Al 4.472 -0.001 6.299", "Ru 5.962 4.215 8.377", "Al 4.472 2.107 8.348", "Ru 5.962 6.323 10.458", "Al 4.472 4.215 10.468", "Ru 5.962 8.431 12.574", "Al 4.472 6.323 12.574", "Ru 5.966 10.536 14.691", "Al 4.472 8.431 14.682", "Ru 5.962 12.647 16.761", "Al 4.472 10.556 16.784", "Ru 5.952 14.801 18.892", "Al 4.472 12.647 18.840", "Ru 8.943 2.107 6.252", "Al 7.453 -0.001 6.299", "Ru 8.943 4.215 8.377", "Al 7.453 2.107 8.349", "Ru 8.943 6.323 10.458", "Al 7.453 4.215 10.469", "Ru 8.943 8.431 12.574", "Al 7.453 6.323 12.574", "Ru 8.940 10.542 14.691", "Al 7.450 8.431 14.680", "Ru 8.959 12.647 16.788", "Al 7.453 10.539 16.807", "Ru 8.953 14.708 18.892", "Al 7.385 12.647 18.846", "Ge -1.490 12.647 18.909"]}}, "clean_slab_r2SCAN": {"work_function_eV": 4.8, "moment_muB_per_cell": 2.61, "largest_move_from_the_crystal's_sites_ang": 0.04}, "rigid_opening_with_guests_r2SCAN": {"columns": ["opening_ang", "energy_J_per_m2", "traction_GPa", "largest_moment_muB"], "rows": ["0 | 0.0 | 0.13 | –", "0.25 | 0.388 | 26.9 | –", "0.45 | 1.009 | 33.8 | –", "0.52 | 1.246 | 34.3 | –", "0.65 | 1.685 | 33.1 | 0.28", "0.9 | 2.451 | 28.0 | 0.35", "1.4 | 3.533 | 16.0 | 0.38", "2.2 | 4.332 | 5.63 | 0.36", "apart | 4.701 | – | 0.36"]}, "rigid_opening_clean_r2SCAN": {"columns": ["opening_ang", "energy_J_per_m2", "traction_GPa", "largest_moment_muB"], "rows": ["0 | 0.0 | 0.04 | –", "0.25 | 0.389 | 27.1 | –", "0.45 | 1.019 | 34.6 | –", "0.53 | 1.299 | 35.3 | –", "0.65 | 1.712 | 34.2 | 0.27", "0.9 | 2.511 | 29.4 | 0.34", "1.4 | 3.653 | 16.9 | 0.35", "2.2 | 4.492 | 5.88 | 0.33", "apart | 4.876 | – | 0.32"]}, "notes_on_the_results": {"doubts": ["From either of two starts, a single point for PBEsol's value kept under half the moments of the state that it repeats, so it may be another magnetic state's.", "From either of two starts, a single point for RPBE's value kept under half the moments of the state that it repeats, so it may be another magnetic state's.", "r²SCAN gave the host's atoms at the faces moments of up to 0.36 μB, though the crystal isn't a magnet. It tends to overstate metals' magnetism."]}, "run_times": ["r²SCAN relaxation of the crystal, in VASP (2 atoms): 242 s on 16 vCPUs (AMD EPYC).", "a search of cuts and their faces on the learned potential PET-MAD (14 atoms): 96 s on 16 vCPUs (AMD EPYC).", "r²SCAN relaxation of a slab, in VASP, 2 runs (14 atoms): 678 to 755 s each on 16 vCPUs (AMD EPYC, Intel Xeon).", "r²SCAN relaxation of a slab, from a shake, in VASP (14 atoms): 1,520 s on 16 vCPUs (AMD EPYC).", "a search of faces in a wider cell on the learned potential PET-MAD (56 atoms): 302 s on 16 vCPUs (AMD EPYC).", "r²SCAN relaxation of a slab, in VASP, 2 runs (56 atoms): 4,438 to 8,597 s each on 32 vCPUs (AMD EPYC, Intel Xeon).", "r²SCAN relaxation of a slab, from a shake, in VASP (56 atoms): 13,866 s on 32 vCPUs (AMD EPYC).", "a search of a guest's sites on the learned potential PET-MAD (56 atoms): 64 s on 16 vCPUs (AMD EPYC).", "r²SCAN single point of the closed cell, in VASP, 3 runs (56 atoms): 1,090 to 2,026 s each on 32 vCPUs (AMD EPYC).", "r²SCAN single point of a slab, in VASP, 5 runs (56 atoms): 4,129 to 11,036 s each on 32 vCPUs (AMD EPYC, Intel Xeon).", "r²SCAN single point of a partly opened cut, in VASP, 14 runs (56 atoms): 1,836 to 15,839 s each on 32 vCPUs (AMD EPYC, Intel Xeon).", "PBEsol relaxation of the crystal, in VASP (2 atoms): 28 s on 16 vCPUs (AMD EPYC).", "PBEsol single point of the closed cell, in VASP, 2 runs (56 atoms): 920 to 1,386 s each on 32 vCPUs (AMD EPYC).", "PBEsol single point of a slab, in VASP, 8 runs (56 atoms): 2,849 to 8,031 s each on 32 vCPUs (AMD EPYC, Intel Xeon).", "PBEsol single point of a partly opened cut, in VASP, 2 runs (56 atoms): 1,425 to 1,486 s each on 32 vCPUs (AMD EPYC).", "RPBE relaxation of the crystal, in VASP (2 atoms): 31 s on 16 vCPUs (AMD EPYC).", "RPBE single point of the closed cell, in VASP, 2 runs (56 atoms): 760 to 1,933 s each on 32 vCPUs (Intel Xeon).", "RPBE single point of a slab, in VASP, 8 runs (56 atoms): 4,161 to 9,454 s each on 32 vCPUs (AMD EPYC, Intel Xeon).", "RPBE single point of a partly opened cut, in VASP, 2 runs (56 atoms): 1,496 to 1,878 s each on 32 vCPUs (AMD EPYC).", "r²SCAN+rVV10 single point of the closed cell, in VASP, 2 runs (56 atoms): 1,974 to 2,681 s each on 32 vCPUs (Intel Xeon).", "r²SCAN+rVV10 single point of a slab, in VASP, 5 runs (56 atoms): 3,779 to 12,569 s each on 32 vCPUs (AMD EPYC, Intel Xeon).", "r²SCAN+rVV10 single point of a partly opened cut, in VASP, 2 runs (56 atoms): 1,692 to 2,974 s each on 32 vCPUs (Intel Xeon).", "r²SCAN relaxation of the crystal with its guest, in VASP (56 atoms): 2,297 s on 32 vCPUs (AMD EPYC)."]}